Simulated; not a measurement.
{"formula": "Y2Rh3IrSi4", "space_group": "P-4m2", "property": "orbital make-up of the electronic states", "method": {"name": "r²SCAN, with Löwdin's projections of the states", "program": "our DFT code", "known_error": "In our tests on 61 crystals, our DFT code and VASP agreed within 0.05 eV on a centre and 1 point on a share nine times in ten, but another choice of orbitals often changes a share by 10 to 60% of itself, and typically moves a centre by 0.1 eV, or by 0.3 for an early metal's d and 0.7 for a metal's p."}, "notes": ["Our DFT code projects the states on free atoms' orbitals, made orthogonal by Löwdin's method, and our own script averages over energy, so counts and shares are approximate.", "A shell's centre is the mean energy of the middle 80% of its filled states, over all its element's atoms, and its marks are the means around their 10% and 90% points. Its count includes its share of the bonds, so a formally empty shell has one too.", "Energies are from the Fermi level, and states are counted down to −12 eV, or −17 for Y 4d and Si 3p. A shell may have gaps between its marks, so its centre is a mean and needn't be a level. Weight in a distant band can pull a mark far out, and the centre too.", "Densities of states are of both spins, and are converged to about 5%, except beside narrow peaks and in dips. Those at the Fermi level are averaged over about 0.1 eV, so beside a steep edge they take in its tail.", "The rest of the states lies in shells that aren't named, such as most elements' outer s, or in no orbital, as between the atoms. Most metals' empty p shells aren't projected on, so their neighbours' counts and shares take in part of that weight.", "The d shell of Y is wide enough to take in part of the neighbours' states, so its weight in the filled states and at the Fermi level can be too high.", "These states are calculated without spin–orbit coupling, which would split Ir 5d."], "structure": {"cell": {"a": 4.046, "c": 9.946}, "sites": [["Y", "2g", 0, 0.5, 0.2504], ["Rh", "1a", 0, 0, 0], ["Rh", "1b", 0.5, 0.5, 0], ["Rh", "1c", 0.5, 0.5, 0.5], ["Ir", "1d", 0, 0, 0.5], ["Si", "2g", 0, 0.5, 0.6278], ["Si", "2g", 0, 0.5, 0.873]], "relaxed_in": "r²SCAN", "starting_structure": "a guess, made by putting other elements into another crystal's structure, and relaxing or resizing it with learned potentials"}, "values": {"filled_shells": {"Y 4d": {"electrons_per_atom": 2.1, "centre_eV": -3.01, "lower_mark_eV": -8.1, "upper_mark_eV": -0.4}, "Rh 4d": {"electrons_per_atom": 8.4, "centre_eV": -3.51, "lower_mark_eV": -5.8, "upper_mark_eV": -1.7}, "Ir 5d": {"electrons_per_atom": 8.1, "centre_eV": -3.79, "lower_mark_eV": -6.2, "upper_mark_eV": -1.7}, "Si 3p": {"electrons_per_atom": 2.8, "centre_eV": -4.21, "lower_mark_eV": -6.9, "upper_mark_eV": -1.3}}, "states_at_the_fermi_level_per_eV_per_atom": 0.39, "mean_states_per_eV_per_atom_in_ranges_from_the_fermi_level": {"−1.5 to 0 eV": 0.41, "−0.3 to 0 eV": 0.35, "0 to 0.3 eV": 0.38, "0 to 1.5 eV": 0.47}, "shares_at_the_fermi_level_percent": {"Y 4d": 31, "Rh 4d": 29, "Si 3p": 23, "Ir 5d": 8, "the rest": 9}, "states_at_the_fermi_level_per_eV_per_atom_of_its_element": {"Y 4d": 0.61, "Rh 4d": 0.38, "Ir 5d": 0.32, "Si 3p": 0.23}}, "ground_state": {"method": "r²SCAN", "program": "our DFT code", "energy_above_hull_meV_per_atom": 0, "magnetic_order": "none"}, "notes_on_the_results": {"notes": ["Within 1.5 eV of the Fermi level the density of states, per eV and atom and averaged over about 0.1 eV, is highest (0.67) at −1.40 eV. Within 1.5 eV of the Fermi level it is lowest (0.31) at −0.40 eV."]}, "run_times": {"this_property": ["Our DFT code, r²SCAN single point with density of states (10 atoms, 324 k-points, 1,792-point k-mesh for the density of states): 27 s on 16 vCPUs (AMD EPYC)."]}}